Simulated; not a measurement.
{"material": "P-3m1 SrMg₂N₂(0001) on Fm-3m NaI(100)", "family": "junctions of semiconductors and insulators", "design": {"substrate": "NaI", "film": "SrMg2N2", "fit": 1}, "method": "One abrupt interface between two stoichiometric slabs in vacuum, at 0 K, with the film strained to the substrate. Each crystal was relaxed beforehand in r²SCAN+rVV10 in VASP. The learned potential PET-MAD ranked its faces and endings, and with D3 chose the arrangement, and but for a ferromagnet set the film's thinning and inner displacements and each slab's far face, which DFT holds as they are. r²SCAN+rVV10 in our DFT code (PAW, 480 eV, dipole correction) relaxed up to 6 Å on each side of the interface, and the same atoms of each slab alone, for up to three pairs of endings. The values are those of the pair with the highest work of separation less what its two cuts cost in the potential. Band edges are those of the unstrained bulk crystals in HSE06, plus any spin–orbit shift from r²SCAN in VASP, lined up by the atoms' potentials in each slab's middle, and followed to the interface along any field there.", "check_against_measurements": {"summary": "The valence offsets were compared with published measurements on 103 pairs, whatever face was measured, and the conduction offsets on 40, many of them derived from measured gaps. They were 0.91 and 0.93 eV off (root mean square). Half of the valence offsets were within 0.38 eV, but 19 missed by over 1 eV, and the worst by 3.9 eV. Sorted afterwards, those with a face that is said to be made neutral by a partly filled plane, or with a warning of a field, did no better than predicting no change, and those with a gap of over 6 eV were about 1.2 eV off. The work and the dipole are unchecked. About a fifth of the library was added after this comparison: most of its magnets, ordered alloys and semimetals, every crystal of over 24 atoms, and those with Pr, Nd or a noble gas.", "properties": {"valence offset": {"bar": "missed, with a mean error in a change of 0.92 eV, against a bar of 0.35 and 1.76 for predicting no change", "least_change_taken_as_resolved": "0.95 eV"}, "conduction offset": {"bar": "missed, with a mean error in a change of 0.70 eV, against a bar of 0.35 and 1.42 for predicting no change", "least_change_taken_as_resolved": "0.95 eV"}}}, "known_limit": "Our DFT code often warns that a k-mesh, which is shifted off Γ, lacks the crystal's symmetry. For 107 bulk crystals with that warning, the HSE06 gaps were within 0.1 eV of VASP's. Its effect on the slabs is untested.", "warnings": ["Nothing tests whether the two crystals would react, or whether this interface could be grown. Other faces, endings or oxygen contents can give very different values."], "substrate": {"formula": "NaI", "space_group": "Fm-3m", "lattice_lengths_A": [6.381, 6.381, 6.381], "face": "(100)", "cells_in_the_ending": 1, "outer_planes_before_relaxing": "NaI, NaI at 3.2 Å", "hse06_gap_eV": 4.47, "spin_orbit_coupling_included": true, "bare_ionisation_energy_eV": 6.15, "bare_electron_affinity_eV": 1.68}, "film": {"formula": "SrMg2N2", "space_group": "P-3m1", "lattice_lengths_A": [3.603, 3.603, 6.334], "face": "(0001)", "cells_in_the_ending": 1, "outer_planes_before_relaxing": "Mg, N at 0.6 Å, Sr at 2.3 Å", "hse06_gap_eV": 2.95, "spin_orbit_coupling_included": true, "bare_ionisation_energy_eV": 3.97, "bare_electron_affinity_eV": 1.02}, "fit": "9 cells of SrMg₂N₂(0001) on 5 of NaI(100), with [1-100] along [001], in 101.8 Å² and 195 atoms; the film is strained by +2.3% and −1.6% in the plane and +0.0% along its normal", "values": {"valence_offset_eV": 2.18, "conduction_offset_eV": 0.66, "work_of_separation_J_per_m2": 0.3, "shortest_distance_across_A": 2.84, "interface_dipole_eV": 0.01, "alignment": "staggered (type II), with the lower conduction edge in NaI and the higher valence edge in SrMg₂N₂"}, "standard_errors": {}, "definitions": {"valence_offset_eV": "The film's valence edge less the substrate's.", "conduction_offset_eV": "The film's conduction edge less the substrate's.", "work_of_separation_J_per_m2": "The energy to part the interface into two relaxed slabs, with the film still strained.", "shortest_distance_across_A": "The shortest distance between an atom of the substrate and one of the film.", "interface_dipole_eV": "How far joining raises the film's levels against the substrate's, from where a common vacuum level puts them."}, "search": ["the learned potential PET-MAD, with D3's dispersion, relaxed 32 placings, and has a work of separation of 0.46 J/m² for this one", "NaI ends, before relaxing and in one cell of its face, in NaI, NaI at 3.2 Å", "SrMg₂N₂ ends, before relaxing and in one cell of its face, in Mg, N at 0.6 Å, Sr at 2.3 Å"], "other_endings": [], "bonding": "shortest distance across 2.84 Å (N–Na, the film's atom first); contacts within 1.17 times their covalent radii and 0.7 Å of both atoms' shortest: Mg–I 3.9 per nm² at 3.09–3.27 Å, Mg–Na 8.8 per nm² at 3.19–3.47 Å", "structure": {"cell_A": [[4.512, 4.512, 0.0], [-13.536, 9.024, 0.0], [0.0, 0.0, 50.4]], "symbols": "Na I Na I Na I Na I Na I Na I Na I Na I Na I Na I Na I Na I Na I Na I Na I Na I Na I Na I Na I Na I Na I Na I Na I Na I Na I Na I Na I Na I Na I Na I Mg N Sr N Mg Mg N Sr N Mg Mg N Sr N Mg Mg N Sr N Mg Mg N Sr N Mg Mg N Sr N Mg Mg N Sr N Mg Mg N Sr N Mg Mg N Sr N Mg Mg N Sr N Mg Mg N Sr N Mg Mg N Sr N Mg Mg N Sr N Mg Mg N Sr N Mg Mg N Sr N Mg Mg N Sr N Mg Mg N Sr N Mg Mg N Sr N Mg Mg N Sr N Mg Mg N Sr N Mg Mg N Sr N Mg Mg N Sr N Mg Mg N Sr N Mg Mg N Sr N Mg Mg N Sr N Mg Mg N Sr N Mg Mg N Sr N Mg", "substrate_atoms": 60, "positions_from_the_learned_potential_A": [[-6.76, 11.28, 7.23], [-9.02, 9.02, 7.06], [-9.01, 9.03, 10.27], [-6.77, 11.28, 10.34], [-6.77, 11.28, 13.49], [-9.02, 9.02, 13.49], [-9.02, 9.02, 16.68], [-6.77, 11.28, 16.68], [-6.78, 11.32, 19.76], [-9.0, 9.03, 19.92], [-9.16, 9.11, 22.97], [-6.7, 11.25, 23.05], [-2.25, 6.77, 7.23], [-4.51, 4.51, 7.06], [-4.5, 4.52, 10.27], [-2.25, 6.77, 10.34], [-2.26, 6.77, 13.49], [-4.51, 4.51, 13.49], [-4.51, 4.51, 16.68], [-2.26, 6.77, 16.68], [-2.27, 6.77, 19.74], [-4.51, 4.51, 20.04], [-4.64, 4.52, 23.32], [-2.26, 6.71, 23.01], [-6.76, 6.77, 7.23], [-4.51, 9.02, 7.06], [-4.5, 9.03, 10.27], [-6.77, 6.77, 10.34], [-6.77, 6.77, 13.49], [-4.51, 9.02, 13.49], [-4.51, 9.02, 16.68], [-6.77, 6.77, 16.68], [-6.74, 6.76, 19.76], [-4.51, 9.05, 19.89], [-4.44, 8.92, 22.92], [-6.79, 6.83, 23.06], [-11.27, 11.28, 7.23], [-13.53, 9.02, 7.06], [-13.52, 9.03, 10.27], [-11.28, 11.28, 10.34], [2.26, 2.26, 13.49], [0.0, 0.0, 13.49], [0.0, 0.0, 16.68], [2.26, 2.26, 16.68], [-11.26, 11.27, 19.75], [-0.0, 0.0, 20.04], [-9.01, 13.4, 23.33], [2.18, 2.27, 23.01], [-2.25, 2.26, 7.23], [0.01, 4.51, 7.06], [0.01, 4.52, 10.27], [-2.25, 2.26, 10.34], [-2.26, 2.26, 13.49], [-0.0, 4.51, 13.49], [-0.0, 4.51, 16.68], [-2.26, 2.26, 16.68], [-2.26, 2.26, 19.79], [0.0, 4.51, 19.83], [-0.09, 4.45, 22.8], [-2.29, 2.22, 23.11], [-1.27, 5.69, 43.34], [0.74, 5.19, 42.76], [-0.78, 3.68, 40.99], [-1.31, 5.66, 39.2], [0.71, 5.17, 38.65], [-1.31, 5.65, 37.0], [0.7, 5.16, 36.44], [-0.81, 3.65, 34.66], [-1.31, 5.65, 32.88], [0.71, 5.17, 32.32], [-1.33, 5.65, 30.66], [0.7, 5.16, 30.13], [-0.84, 3.62, 28.38], [-1.34, 5.61, 26.64], [0.68, 5.14, 26.1], [-3.78, 8.2, 43.34], [-1.77, 7.7, 42.76], [-3.29, 6.18, 40.99], [-3.81, 8.16, 39.2], [-1.8, 7.67, 38.65], [-3.82, 8.16, 37.0], [-1.8, 7.67, 36.44], [-3.31, 6.16, 34.66], [-3.82, 8.16, 32.88], [-1.8, 7.67, 32.32], [-3.82, 8.15, 30.67], [-1.81, 7.67, 30.11], [-3.33, 6.15, 28.28], [-3.88, 8.13, 26.52], [-1.88, 7.57, 25.87], [-4.78, 4.69, 43.34], [-2.77, 4.19, 42.76], [0.22, 7.19, 40.99], [-4.82, 4.65, 39.2], [-2.8, 4.16, 38.65], [-4.82, 4.65, 37.0], [-2.8, 4.16, 36.44], [0.2, 7.16, 34.66], [-4.82, 4.65, 32.88], [-2.8, 4.16, 32.32], [-4.83, 4.65, 30.67], [-2.83, 4.16, 30.13], [0.15, 7.15, 28.33], [-4.85, 4.6, 26.31], [-2.8, 4.07, 25.99], [-6.28, 10.71, 43.34], [-4.28, 10.21, 42.76], [-5.79, 8.69, 40.99], [-6.32, 10.67, 39.2], [-4.31, 10.18, 38.65], [-6.33, 10.67, 37.0], [-4.31, 10.18, 36.44], [-5.82, 8.67, 34.66], [-6.33, 10.67, 32.88], [-4.31, 10.18, 32.32], [-6.35, 10.66, 30.66], [-4.31, 10.16, 30.13], [-5.84, 8.62, 28.36], [-6.36, 10.63, 26.72], [-4.37, 10.17, 26.08], [-7.29, 7.2, 43.34], [-5.28, 6.7, 42.76], [-6.8, 5.18, 40.99], [-7.32, 7.16, 39.2], [-5.31, 6.67, 38.65], [-7.33, 7.16, 37.0], [-5.31, 6.67, 36.44], [-6.82, 5.16, 34.66], [-7.33, 7.16, 32.88], [-5.31, 6.67, 32.32], [-7.34, 7.14, 30.66], [-5.31, 6.65, 30.12], [-6.83, 5.12, 28.3], [-7.37, 7.13, 26.72], [-5.42, 6.65, 25.91], [-8.79, 13.21, 43.34], [-11.3, 8.2, 42.76], [-8.3, 11.2, 40.99], [-8.83, 13.18, 39.2], [-11.33, 8.17, 38.65], [-8.83, 13.17, 37.0], [-11.33, 8.17, 36.44], [-8.33, 11.17, 34.66], [-8.83, 13.17, 32.88], [-11.33, 8.17, 32.32], [-8.84, 13.17, 30.67], [-11.34, 8.17, 30.12], [-8.36, 11.16, 28.29], [-8.89, 13.15, 26.3], [-11.35, 8.07, 25.9], [-9.79, 9.7, 43.34], [-7.79, 9.2, 42.76], [-9.3, 7.69, 40.99], [-9.83, 9.67, 39.2], [-7.82, 9.18, 38.65], [-9.84, 9.66, 37.0], [-7.82, 9.18, 36.44], [-9.33, 7.66, 34.66], [-9.83, 9.67, 32.88], [-7.82, 9.18, 32.32], [-9.85, 9.66, 30.66], [-7.84, 9.17, 30.13], [-9.37, 7.64, 28.36], [-9.86, 9.61, 26.5], [-7.83, 9.11, 26.07], [-2.27, 2.18, 43.34], [-0.27, 1.68, 42.76], [2.73, 4.68, 40.99], [-2.31, 2.15, 39.2], [-0.3, 1.66, 38.65], [-2.32, 2.14, 37.0], [-0.3, 1.66, 36.44], [2.7, 4.66, 34.66], [-2.31, 2.15, 32.88], [-0.3, 1.66, 32.32], [-2.33, 2.13, 30.66], [-0.3, 1.64, 30.12], [2.69, 4.61, 28.33], [-2.34, 2.12, 26.76], [-0.39, 1.67, 26.0], [1.23, 3.19, 43.34], [-10.29, 11.71, 42.76], [-11.81, 10.19, 40.99], [1.2, 3.15, 39.2], [-10.32, 11.68, 38.65], [1.19, 3.15, 37.0], [-10.32, 11.68, 36.44], [-11.84, 10.17, 34.66], [1.19, 3.15, 32.88], [-10.32, 11.68, 32.32], [1.19, 3.13, 30.66], [-10.33, 11.67, 30.11], [-11.85, 10.15, 28.28], [1.15, 3.12, 26.65], [-10.43, 11.61, 25.87]], "relaxed_positions_A": [[-6.76, 11.28, 7.23], [-9.02, 9.02, 7.06], [-9.01, 9.03, 10.27], [-6.77, 11.28, 10.34], [-6.77, 11.28, 13.49], [-9.02, 9.02, 13.49], [-9.02, 9.02, 16.68], [-6.77, 11.28, 16.68], [-6.79, 11.31, 19.83], [-9.01, 9.01, 19.86], [-9.18, 9.06, 22.97], [-6.75, 11.21, 23.03], [-2.25, 6.77, 7.23], [-4.51, 4.51, 7.06], [-4.5, 4.52, 10.27], [-2.25, 6.77, 10.34], [-2.26, 6.77, 13.49], [-4.51, 4.51, 13.49], [-4.51, 4.51, 16.68], [-2.26, 6.77, 16.68], [-2.26, 6.78, 19.81], [-4.51, 4.51, 19.95], [-4.66, 4.52, 23.48], [-2.27, 6.71, 22.98], [-6.76, 6.77, 7.23], [-4.51, 9.02, 7.06], [-4.5, 9.03, 10.27], [-6.77, 6.77, 10.34], [-6.77, 6.77, 13.49], [-4.51, 9.02, 13.49], [-4.51, 9.02, 16.68], [-6.77, 6.77, 16.68], [-6.74, 6.75, 19.84], [-4.53, 9.04, 19.84], [-4.49, 8.88, 22.94], [-6.84, 6.78, 23.03], [-11.27, 11.28, 7.23], [-13.53, 9.02, 7.06], [-13.52, 9.03, 10.27], [-11.28, 11.28, 10.34], [2.26, 2.26, 13.49], [0.0, 0.0, 13.49], [0.0, 0.0, 16.68], [2.26, 2.26, 16.68], [-11.27, 11.27, 19.81], [-0.01, 0.01, 19.95], [-9.0, 13.38, 23.48], [2.18, 2.25, 22.99], [-2.25, 2.26, 7.23], [0.01, 4.51, 7.06], [0.01, 4.52, 10.27], [-2.25, 2.26, 10.34], [-2.26, 2.26, 13.49], [0.0, 4.51, 13.49], [0.0, 4.51, 16.68], [-2.26, 2.26, 16.68], [-2.27, 2.25, 19.87], [-0.01, 4.5, 19.8], [-0.1, 4.43, 22.83], [-2.31, 2.2, 23.1], [-1.27, 5.7, 43.38], [0.74, 5.2, 42.8], [-0.78, 3.68, 41.03], [-1.31, 5.66, 39.24], [0.71, 5.17, 38.69], [-1.31, 5.66, 37.04], [0.71, 5.17, 36.48], [-0.8, 3.66, 34.7], [-1.31, 5.66, 32.92], [0.71, 5.17, 32.36], [-1.32, 5.66, 30.7], [0.7, 5.16, 30.15], [-0.83, 3.63, 28.41], [-1.33, 5.62, 26.66], [0.69, 5.15, 26.12], [-3.78, 8.2, 43.38], [-1.77, 7.7, 42.8], [-3.29, 6.19, 41.03], [-3.81, 8.17, 39.24], [-1.8, 7.68, 38.69], [-3.82, 8.16, 37.04], [-1.8, 7.68, 36.48], [-3.31, 6.17, 34.7], [-3.82, 8.17, 32.92], [-1.8, 7.68, 32.36], [-3.82, 8.16, 30.7], [-1.81, 7.67, 30.13], [-3.32, 6.16, 28.34], [-3.87, 8.15, 26.55], [-1.88, 7.58, 25.92], [-4.78, 4.69, 43.38], [-2.77, 4.19, 42.8], [0.22, 7.19, 41.03], [-4.82, 4.66, 39.24], [-2.8, 4.17, 38.69], [-4.82, 4.65, 37.04], [-2.8, 4.17, 36.48], [0.2, 7.17, 34.7], [-4.82, 4.66, 32.92], [-2.8, 4.17, 32.36], [-4.82, 4.65, 30.7], [-2.82, 4.17, 30.15], [0.16, 7.15, 28.36], [-4.85, 4.61, 26.31], [-2.78, 4.09, 26.04], [-6.28, 10.71, 43.38], [-4.28, 10.21, 42.8], [-5.79, 8.69, 41.03], [-6.32, 10.67, 39.24], [-4.31, 10.18, 38.69], [-6.33, 10.67, 37.04], [-4.31, 10.18, 36.48], [-5.82, 8.67, 34.7], [-6.32, 10.67, 32.92], [-4.31, 10.18, 32.36], [-6.34, 10.66, 30.7], [-4.31, 10.17, 30.15], [-5.84, 8.63, 28.39], [-6.35, 10.64, 26.74], [-4.35, 10.18, 26.11], [-7.29, 7.2, 43.38], [-5.28, 6.7, 42.8], [-6.79, 5.19, 41.03], [-7.32, 7.17, 39.24], [-5.31, 6.67, 38.69], [-7.33, 7.16, 37.04], [-5.31, 6.67, 36.48], [-6.82, 5.16, 34.7], [-7.33, 7.16, 32.92], [-5.31, 6.67, 32.36], [-7.34, 7.15, 30.7], [-5.31, 6.66, 30.14], [-6.83, 5.14, 28.35], [-7.35, 7.14, 26.75], [-5.4, 6.66, 25.97], [-8.79, 13.22, 43.38], [-11.3, 8.2, 42.8], [-8.3, 11.2, 41.03], [-8.83, 13.18, 39.24], [-11.32, 8.18, 38.69], [-8.83, 13.18, 37.04], [-11.33, 8.18, 36.48], [-8.32, 11.18, 34.7], [-8.83, 13.18, 32.92], [-11.32, 8.18, 32.36], [-8.83, 13.17, 30.7], [-11.34, 8.18, 30.14], [-8.35, 11.17, 28.34], [-8.88, 13.16, 26.31], [-11.34, 8.08, 25.96], [-9.79, 9.71, 43.38], [-7.79, 9.21, 42.8], [-9.3, 7.69, 41.03], [-9.83, 9.67, 39.24], [-7.82, 9.18, 38.69], [-9.84, 9.67, 37.04], [-7.82, 9.18, 36.48], [-9.33, 7.67, 34.7], [-9.83, 9.67, 32.92], [-7.82, 9.18, 32.36], [-9.84, 9.67, 30.7], [-7.83, 9.18, 30.15], [-9.37, 7.65, 28.39], [-9.85, 9.62, 26.54], [-7.81, 9.13, 26.1], [-2.27, 2.19, 43.38], [-0.27, 1.69, 42.8], [2.73, 4.68, 41.03], [-2.31, 2.15, 39.24], [-0.3, 1.66, 38.69], [-2.32, 2.15, 37.04], [-0.3, 1.66, 36.48], [2.7, 4.66, 34.7], [-2.31, 2.15, 32.92], [-0.3, 1.66, 32.36], [-2.33, 2.14, 30.69], [-0.29, 1.64, 30.15], [2.69, 4.62, 28.37], [-2.33, 2.13, 26.8], [-0.38, 1.69, 26.05], [1.24, 3.19, 43.38], [-10.29, 11.71, 42.8], [-11.81, 10.2, 41.03], [1.2, 3.15, 39.24], [-10.32, 11.69, 38.69], [1.19, 3.15, 37.04], [-10.32, 11.69, 36.48], [-11.83, 10.18, 34.7], [1.2, 3.15, 32.92], [-10.32, 11.69, 32.36], [1.19, 3.14, 30.7], [-10.33, 11.67, 30.13], [-11.84, 10.16, 28.34], [1.16, 3.14, 26.67], [-10.42, 11.61, 25.92]], "largest_force_eV_per_A": 0.059}, "run_times": ["structure search with the learned potential PET-MAD and D3 (195 atoms): 205 s on 16 vCPUs (AMD EPYC).", "r²SCAN+rVV10 potentials and edges of a bulk crystal in our DFT code, 2 runs (2 to 5 atoms): 6 to 7 s each on 16 vCPUs (AMD EPYC, Intel Xeon).", "HSE06 band edges of a bulk crystal in our DFT code, 2 runs (2 to 5 atoms): 5 to 9 s each on 16 vCPUs (AMD EPYC, Intel Xeon).", "r²SCAN+rVV10 relaxation of a slab in our DFT code, 3 runs (60 to 195 atoms): 46 to 1,408 s each on 16 vCPUs (AMD EPYC, Intel Xeon).", "r²SCAN+rVV10 single point of a slab in our DFT code, 3 runs (60 to 195 atoms): 36 to 443 s each on 16 vCPUs (AMD EPYC, Intel Xeon)."]}